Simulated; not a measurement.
{"formula": "ZrVS4", "space_group": "C2/m", "property": "Bader charges", "method": {"name": "r²SCAN+rVV10, with Bader's analysis of the density", "program": "our DFT code", "known_error": "In our tests on over 100 crystals, our DFT code's and VASP's mean charges of an element differed by 0.01 e in the median, and by about 0.3 e at most, in perchlorates, where our DFT code's match a calculation with all the electrons."}, "notes": ["Sites are numbered by element in the order of the structure's list, and are given only where an element's atoms differ by 0.05 e or more.", "A Bader charge is not an oxidation state: in a salt it's usually smaller, and in an alloy it also counts how the atoms share the space.", "Our own script averages the atoms' charges, and gives any maximum of the density on a bond between two like atoms of a non-metal or metalloid to those atoms.", "Electrons between the atoms, as in an electride, count as an atom's unless the density has a maximum there.", "The remaining notes are on the crystal's structure and ground state.", "Without a U, r²SCAN+rVV10 can turn an insulating sulfide or selenide with moments into a metal, as r²SCAN did GaV₄S₈ in our tests, though most such metals had no gap in HSE06 either.", "r²SCAN+rVV10 can give a metal moments that are too large, or that the real one lacks, and can choose the wrong order."], "caution": "The crystal's structure or ground state is in some doubt; see the notes after the results.", "values": {"mean_charges_e": {"Zr": 2.13, "V": 1.62, "S": -0.94}, "charges_of_unlike_sites_e": {"S1": -0.91, "S2": -0.97}, "mean_basin_volumes_Å3": {"Zr": 12.0, "V": 9.1, "S": 25.2}}, "structure": {"cell": {"a": 13.009, "b": 3.499, "c": 6.026, "beta": 117.16}, "sites": [["Zr", "2a", 0, 0, 0], ["V", "2d", 0, 0.5, 0.5], ["S", "4i", 0.1207, 0, 0.7672], ["S", "4i", 0.3736, 0, 0.6928]], "relaxed_in": "r²SCAN+rVV10", "starting_structure": "a guess, made by putting other elements into a known structure and scaling its cell"}, "ground_state": {"method": "r²SCAN+rVV10", "program": "our DFT code", "energy_above_hull_meV_per_atom": 114, "magnetic_order": "ferromagnetic", "kind_of_order_is_decided_in_this_method": false}, "notes_on_the_results": {"notes": ["The remaining notes are on the crystal's structure and ground state.", "The magnetic order is undecided, since the lowest states are too close to rank with confidence."]}, "run_times": {"this_property": ["Our DFT code, r²SCAN+rVV10 single point with Bader charges (6 atoms, 768 k-points, spin-polarised): 35 s on 16 vCPUs (AMD EPYC)."]}}